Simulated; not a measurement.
{"reaction": "Pt(CH3)CpF2 + HF → PtCpF3 + CH4", "what": "Protolysis in the gas: the F of HF takes the place of CH3 on Pt, and that leaves with its H.", "abbreviations": {"Cp": "cyclopentadienyl, C5H5"}, "about": "One reaction of two uncharged molecules in the gas. The first is a precursor for atomic layer or chemical vapour deposition, a fragment of one or the product of its earlier exchanges, and the other a co-reactant, etchant, by-product or radical that it may meet. Such reactions run where doses overlap, and are only analogues of those on a surface. The reaction was listed by rule, so the same pair may react faster in another way, and its molecules may never have been made. Each is taken as a monomer, though some, such as BH3 and many of Al's, dimerise. Formulas show which atoms are joined, and no multiple bonds.", "method": {"program": "PySCF 2.15.1, in Gaussian basis sets with density fitting. Elements beyond Kr have scalar-relativistic core potentials, and lighter ones no relativity.", "search": "The learned potential OrbMol-v2 searched each molecule's shapes, conformers and spins. It sought the path from random guesses with the bonds half made, and by drawing the free molecules together, and followed each saddle down on both sides. Isomers of one complex are taken to interconvert freely.", "structures": "The lowest few forms of each molecule and the lowest path's saddles were relaxed in ωB97X-D3(BJ), in def2-TZVP with def2-SVP on C and H. So were that path's intermediates, and the reactants' complex and the deepest one where the potential binds them by over 34 kJ/mol, in one whole spin. That functional also gave the harmonic vibrations (by finite differences), the dipoles, the Mayer bond orders and the Hirshfeld charges, whose free atoms are spherical, spin-restricted Hartree–Fock ones.", "energies": "Single points on those structures in def2-TZVPD, with no counterpoise correction. ωB97M-V is the main method, and each molecule has the spin that is lowest in it. Open shells are unrestricted, and so is a singlet saddle, pair's complex or molecule with a partly filled d shell, where ωB97X-D3(BJ) finds that lower. Those states were tested for stability only in that functional, from which the others start. The d⁰ molecules of Cr, Ru and Os were tested too, unless a doubt says otherwise, but are taken as open shells only where all four functionals prefer that by 8 kJ/mol or more, since exact exchange favours it. Other singlet molecules are restricted and untested. r²SCAN has no exact exchange, and usually puts barriers too low. Spin–orbit coupling is left out, but for the levels of free O, OH and halogen atoms, which are from separate first-order PBE0 runs in our DFT code.", "CCSD(T)": "On restricted Hartree–Fock orbitals with a frozen core, in def2-TZVPP, plus MP2's change on going to def2-QZVPP. It isn't extrapolated to a complete basis. Transition metals' outer s and p shells, and the d shells of Ga to Br and In to I, are correlated in these valence bases with no counterpoise correction, which overbinds their saddles and complexes (by up to 26 kJ/mol, or 39%, in a few tests in MP2).", "thermal_terms": "Ideal gases at 1 bar, of rigid rotors with unscaled harmonic vibrations, each in one conformer. The entropy of modes under about 100 cm⁻¹ is damped by Grimme's formula. All the methods share these terms.", "rates": "Transition-state theory from the free reactants over each saddle, with Eckart's tunnelling. That is in series with their meeting, as hard spheres 5 Å across, and with the products' parting, by detailed balance with such a meeting (or for a single product, with its falling apart at kT/h). They're forward rates, in the limit of high pressure, with any complex in a steady state. An error of 10 kJ/mol changes one eightfold at 300 °C. The shared entropies' error can be tenfold too, and isn't in the spread."}, "known_errors": ["Against measurements on small molecules, ωB97M-V missed three of our five marks. Its reaction enthalpies are off by 7 kJ/mol on average (8%) in 27 cases with no transition metal, which passed, and by 20 (24%) in 14 with one, which missed. Its 16 rates of abstraction are off threefold on average, which passed. Its 12 other rates are off twentyfold, and their changes between like cases by 106%, which missed. The worst are its only two of transition metals: Ti(NMe2)4 with NH3 is ten million times too slow, for no known reason, and Fe(CO)4 with H2, which changes spin, 20,000 times too fast. Its 20 activation energies are off by 7 kJ/mol (42%), which missed. In that order CCSD(T), which lacks that Ti case, is off by 6%, 16%, elevenfold, eightfold and 21%. Four more cases have no calculated rate. Nearly all the rates are of silanes and germanes, and none is of Mo, W, Ru, Rh or Ir, nor of an exchange between centres, a silylation, an addition to an oxo or a transfer of O.", "In 47 random cases with a rate, most of them small, a separate search from other random starts gave one over ten times higher in 1 (2%), by 300,000 times, and over ten times lower in 2.", "DFT refines only the potential's lowest saddle for a stage, unless that fails. "], "molecules": {"Pt(CH3)CpF2": {"spin": "singlet", "reacting_bonds": ["Pt–C 2.04 Å, order 0.91"], "charges_e": ["Pt +0.59"], "dipole_D": 7.52, "symmetry_number": 1}, "HF": {"spin": "singlet", "reacting_bonds": ["H–F 0.93 Å, order 0.97"], "dipole_D": 1.9, "symmetry_number": 1}, "PtCpF3": {"spin": "singlet", "reacting_bonds": ["Pt–F 1.94 Å, order 0.71"], "charges_e": ["Pt +0.67"], "dipole_D": 10.56, "symmetry_number": 1}, "CH4": {"spin": "singlet", "reacting_bonds": ["H–C 1.10 Å, order 1.00"], "dipole_D": 0.0, "symmetry_number": 12}}, "reaction_enthalpy_at_298_K_kJ_mol": {"ωB97M-V": 63.7, "PW6B95-D3(BJ)": 56.9, "PBE0-D3(BJ)": 62.2, "r²SCAN-D4": 42.9, "CCSD(T)": 73.0, "range": "30.1 kJ/mol, 50% of their mean size", "signs": "agree"}, "of_which_zero_point_kJ_mol": 1.9, "reaction_entropy_at_298_K_J_mol_K": -3.8, "ωB97M-V_reaction_free_energy_at_1_bar_kJ_mol": {"100 °C": 64.9, "200 °C": 65.1, "300 °C": 65.6, "400 °C": 66.1}, "paths": [{"whole_spin": "singlet", "tries": 160, "path": "The lowest found. A lower one may exist.", "stages": [{"imaginary_mode_cm-1": "176i", "enthalpy_over_the_free_reactants_at_298_K_kJ_mol": {"ωB97M-V": 212.9, "PW6B95-D3(BJ)": 202.5, "PBE0-D3(BJ)": 210.2, "r²SCAN-D4": 187.3, "CCSD(T)": 226.6, "range": "39.3 kJ/mol, 19% of their mean size", "signs": "agree"}, "of_which_zero_point_kJ_mol": 2.0, "entropy_at_298_K_J_mol_K": -136.6, "parting": ["Pt–C 2.63 Å, order 0.28", "H–F 1.68 Å, order 0.10"], "forming": ["Pt–F 2.82 Å, order 0.10", "H–C 1.16 Å, order 0.76"], "other_bonds_between_the_two": ["Pt–H 2.08 Å, order 0.14"], "charge_on_the_first_reactants_atoms_e": 0.47, "structure_Å": "Pt 0.00 0.00 0.00; C 0.95 1.17 2.16; H 1.53 1.68 1.39; H 1.60 0.95 3.02; H 0.09 1.77 2.46; C -0.91 -0.89 -1.62; H -0.99 -0.39 -2.59; C 0.16 -1.79 -1.21; H 1.08 -1.98 -1.77; C -0.11 -2.22 0.11; H 0.52 -2.81 0.77; C -1.39 -1.64 0.52; H -1.79 -1.76 1.52; C -1.89 -0.87 -0.55; H -2.79 -0.26 -0.54; F 1.67 0.77 -0.64; F -0.68 1.82 0.04; F 0.20 -1.50 2.38; H 0.62 0.08 1.98"}], "lowest_complexes_found": [{"what": "the reactants' complex", "enthalpy_over_the_free_reactants_at_298_K_kJ_mol": {"ωB97M-V": -66.5, "PW6B95-D3(BJ)": -63.6, "PBE0-D3(BJ)": -65.3, "r²SCAN-D4": -67.2, "range": "3.6 kJ/mol, 5% of their mean size", "signs": "agree"}, "entropy_at_298_K_J_mol_K": -129.2, "parting": ["Pt–C 2.04 Å, order 0.91", "H–F 0.97 Å, order 0.84"], "forming": ["Pt–F 3.45 Å, order 0.04", "H–C 3.82 Å, order 0.00"], "other_bonds_between_the_two": ["F–H 1.49 Å, order 0.16"], "charge_on_the_first_reactants_atoms_e": 0.16}]}], "rates": {"°C": [100, 200, 300, 400], "log10_rate_constant_cm3_per_molecule_and_s": {"ωB97M-V": [-43.3, -36.9, -32.6, -29.6], "PW6B95-D3(BJ)": [-41.9, -35.7, -31.7, -28.8], "PBE0-D3(BJ)": [-43.0, -36.6, -32.4, -29.4], "r²SCAN-D4": [-39.8, -34.0, -30.3, -27.6], "CCSD(T)": [-45.3, -38.4, -33.9, -30.7], "range": [5.5, 4.4, 3.6, 3.1]}, "ωB97M-V_log10_chance_per_collision": [-34.1, -27.6, -23.4, -20.5], "ωB97M-V_limited_at_300_°C_by": "a saddle", "ωB97M-V_tunnelling_factor_at_the_highest_saddle": [1.0, 1.0, 1.0, 1.0]}, "run_times": ["search over shapes, conformers and spins, with the learned potential OrbMol-v2, 4 runs (2 to 17 atoms): 9 to 108 s each on 4 vCPUs (AMD EPYC, Intel Xeon).", "ωB97X-D3(BJ) relaxations and vibrations, and single points in four functionals, in PySCF, 2 runs (14 to 17 atoms): 2,498 to 2,593 s each on 8 vCPUs (AMD EPYC).", "ωB97X-D3(BJ) relaxations and vibrations, and single points in four functionals, in PySCF, 2 runs (2 to 5 atoms): 10 to 15 s each on 4 vCPUs (AMD EPYC).", "search for a reaction's path, with the learned potential OrbMol-v2, 2 runs (19 atoms): 524 to 593 s each on 16 vCPUs (AMD EPYC, Intel Xeon).", "ωB97X-D3(BJ) saddle search and vibrations, and single points in four functionals, in PySCF (19 atoms): 1,740 s on 8 vCPUs (AMD EPYC).", "ωB97X-D3(BJ) relaxation of a complex, its vibrations, and single points in four functionals, in PySCF (19 atoms): 2,294 s on 8 vCPUs (AMD EPYC).", "CCSD(T) in a triple-zeta basis, and MP2 in that and a quadruple-zeta one, in PySCF, 3 runs (14 to 19 atoms): 3,461 to 14,521 s each on 32 vCPUs (AMD EPYC).", "CCSD(T) in a triple-zeta basis, and MP2 in that and a quadruple-zeta one, in PySCF, 2 runs (2 to 5 atoms): 4 to 7 s each on 4 vCPUs (AMD EPYC)."]}